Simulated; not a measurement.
{"material": "P6₃/mmc MgMoN₂(0001) on C2/c BiO₂(100)", "family": "junctions of semiconductors and insulators", "design": {"substrate": "BiO2", "film": "MgMoN2", "fit": 1}, "method": "One abrupt interface between two stoichiometric slabs in vacuum, at 0 K, with the film strained to the substrate. Indices are on the axes of each space group's standard setting. Each crystal was relaxed beforehand in r²SCAN+rVV10 in VASP. The learned potential PET-MAD ranked its faces and endings, and with D3 chose the arrangement, and but for magnetic metals and some other magnets set the film's thinning and inner displacements and each slab's far face, which DFT holds as they are. r²SCAN+rVV10 in our DFT code (PAW, 480 eV, dipole correction) relaxed up to 6 Å on each side of the interface, and the same atoms of each slab alone, for up to three pairs of endings. The values are those of the pair with the highest work of separation less the cost of its two cuts, which is the potential's less what the bare slabs gain in DFT. Band edges are those of the unstrained bulk crystals in HSE06, plus any spin–orbit shift from r²SCAN in VASP, lined up by the atoms' potentials in each slab's middle, and followed to the interface along any field there.", "check_against_measurements": {"summary": "The valence offsets were compared with published measurements on 103 pairs, whatever face was measured, and the conduction offsets on 40, many of them derived from measured gaps. They were 0.91 and 0.93 eV off (root mean square). Half of the valence offsets were within 0.38 eV, but 19 missed by over 1 eV, and the worst by 3.9 eV. Sorted afterwards, those with a face that is said to be made neutral by a partly filled plane, or with a warning of a field, did no better than predicting no change, and those with a gap of over 6 eV were about 1.2 eV off. The work and the dipole are unchecked. About a fifth of the library was added after this comparison: most of its magnets, ordered alloys and semimetals, every crystal of over 24 atoms, and those with Pr, Nd or a noble gas.", "properties": {"valence offset": {"bar": "missed, with a mean error in a change of 0.92 eV, against a bar of 0.35 and 1.76 for predicting no change", "least_change_taken_as_resolved": "0.95 eV"}, "conduction offset": {"bar": "missed, with a mean error in a change of 0.70 eV, against a bar of 0.35 and 1.42 for predicting no change", "least_change_taken_as_resolved": "0.95 eV"}}}, "known_limit": "Our DFT code often warns that a k-mesh, which is shifted off Γ, lacks the crystal's symmetry. For 107 bulk crystals with that warning, the HSE06 gaps were within 0.1 eV of VASP's. Its effect on the slabs is untested.", "warnings": ["Nothing tests how far the two crystals would react in time, or whether this interface could be grown. Other faces, endings or oxygen contents can give very different values."], "caution": "Some of these results are doubtful; see the notes after them.", "substrate": {"formula": "BiO2", "space_group": "C2/c", "lattice_lengths_A": [12.357, 5.165, 5.562], "face": "(100)", "cells_in_the_ending": 1, "outer_planes_before_relaxing": "Bi, O₂ at 1.1 Å, O₂ at 2.1 Å, Bi₂ at 2.9 Å (the cut goes through a plane of Bi₂, and leaves it partly filled, with Bi)", "on_the_relaxed_bare_face": "each element's outermost atom lies at a depth of 0.0 Å for Bi and 0.5 Å for O", "hse06_gap_eV": 2.31, "r2scan_rvv10_gap_without_spin_orbit_coupling_eV": 1.63, "spin_orbit_coupling_included": true, "bare_ionisation_energy_eV": 6.28, "bare_electron_affinity_eV": 3.97}, "film": {"formula": "MgMoN2", "space_group": "P6_3/mmc", "lattice_lengths_A": [2.906, 2.906, 10.504], "face": "(0001)", "cells_in_the_ending": 2, "outer_planes_before_relaxing": "Mg, N₂ at 1.3 Å, Mo₂ at 2.6 Å", "on_the_relaxed_bare_face": "each element's outermost atom lies at a depth of 0.0 Å for Mg, 1.3 Å for N and 2.5 Å for Mo", "note": "The lattice lengths are the unstrained crystal's, and the bare levels the strained film's.", "hse06_gap_eV": 1.28, "r2scan_rvv10_gap_without_spin_orbit_coupling_eV": 0.87, "spin_orbit_coupling_included": true, "bare_ionisation_energy_eV": 2.78, "bare_electron_affinity_eV": 1.5}, "fit": "4 cells of MgMoN₂(0001) on 1 of BiO₂(100), with [1-100] along [010], in 28.7 Å² and 128 atoms; the film is strained by +2.6% and −4.3% in the plane and +0.6% along its normal", "values": {"valence_offset_eV": 1.47, "conduction_offset_eV": 0.44, "work_of_separation_J_per_m2": 2.98, "shortest_distance_across_A": 1.93, "interface_dipole_eV": -2.03, "alignment": "staggered (type II), with the lower conduction edge in BiO₂ and the higher valence edge in MgMoN₂"}, "standard_errors": {}, "definitions": {"valence_offset_eV": "The film's valence edge less the substrate's.", "conduction_offset_eV": "The film's conduction edge less the substrate's.", "work_of_separation_J_per_m2": "The energy to part the interface into two relaxed slabs, with the film still strained.", "shortest_distance_across_A": "The shortest distance between an atom of the substrate and one of the film.", "interface_dipole_eV": "How far joining raises the film's levels against the substrate's, from where a common vacuum level puts them."}, "search": ["the learned potential PET-MAD, with D3's dispersion, relaxed 32 placings, and has a work of separation of 3.58 J/m² for this one", "BiO₂ ends, before relaxing and in one cell of its face, in Bi, O₂ at 1.1 Å, O₂ at 2.1 Å, Bi₂ at 2.9 Å (the cut goes through a plane of Bi₂, and leaves it partly filled, with Bi)", "MgMoN₂(0001) is made neutral by a partly filled outer plane, and ends, before relaxing and in 2 cells of its face, in Mg, N₂ at 1.3 Å, Mo₂ at 2.6 Å"], "other_endings": [], "bonding": "shortest distance across 1.93 Å (Mg–O, the film's atom first); contacts within 1.17 times their covalent radii and 0.7 Å of both atoms' shortest: Mg–O 17.4 per nm² at 1.93–2.08 Å, N–Bi 3.5 per nm² at 2.50 Å", "structure": {"cell_A": [[5.165, 0.0, 0.0], [0.0, 5.562, 0.0], [0.0, 0.0, 64.0]], "symbols": "Bi O O O O Bi Bi O O O O Bi Bi O O O O Bi Bi O O O O Bi Bi O O O O Bi Bi O O O O Bi Bi O O O O Bi Bi O O O O Bi Mg N N Mo Mo N N Mg Mg N N Mo Mo N N Mg Mg N N Mo Mo N N Mg Mg N N Mo Mo N N Mg Mg N N Mo Mo N N Mg Mg N N Mo Mo N N Mg Mg N N Mo Mo N N Mg Mg N N Mo Mo N N Mg Mg N N Mo Mo N N Mg Mg N N Mo Mo N N Mg", "substrate_atoms": 48, "positions_from_the_learned_potential_A": [[3.7, 1.94, 7.24], [4.63, 3.8, 7.71], [0.4, 1.13, 7.77], [3.01, 0.51, 8.85], [2.36, 3.05, 8.74], [3.93, 4.29, 9.57], [1.23, 1.48, 9.62], [4.84, 2.61, 10.5], [0.38, 5.33, 10.46], [3.03, 4.74, 11.37], [2.12, 1.96, 11.43], [1.36, 3.85, 12.51], [3.8, 1.07, 12.51], [2.14, 0.16, 13.61], [3.02, 2.94, 13.61], [0.33, 2.33, 14.58], [4.83, 5.12, 14.58], [1.29, 0.66, 15.44], [3.87, 3.44, 15.44], [2.25, 4.54, 16.3], [2.92, 1.76, 16.3], [0.44, 1.15, 17.27], [4.73, 3.93, 17.27], [3.95, 0.25, 18.37], [1.22, 3.03, 18.37], [4.73, 2.13, 19.46], [0.44, 4.91, 19.46], [2.92, 4.3, 20.44], [2.25, 1.52, 20.44], [3.87, 2.62, 21.3], [1.29, 5.4, 21.3], [4.83, 0.94, 22.16], [0.33, 3.72, 22.16], [3.02, 3.11, 23.13], [2.14, 0.33, 23.13], [1.36, 2.21, 24.23], [3.8, 4.99, 24.23], [2.11, 4.06, 25.25], [2.93, 1.23, 25.5], [0.4, 1.21, 26.4], [4.62, 3.93, 26.46], [1.34, 4.85, 27.11], [3.92, 2.1, 27.14], [2.27, 3.01, 27.99], [3.2, 0.56, 28.52], [0.59, 5.44, 29.51], [4.89, 2.52, 29.21], [1.72, 1.73, 29.67], [2.22, 2.27, 56.76], [1.3, 3.66, 55.57], [3.85, 2.27, 55.5], [3.01, 3.66, 54.25], [0.4, 2.27, 54.34], [1.25, 3.67, 53.02], [3.87, 2.28, 52.97], [2.14, 2.28, 51.68], [4.73, 3.67, 51.67], [3.01, 3.67, 50.32], [0.43, 2.28, 50.32], [1.28, 3.67, 49.02], [3.86, 2.28, 49.02], [3.01, 3.67, 47.73], [0.42, 2.28, 47.73], [2.14, 2.28, 46.38], [4.72, 3.67, 46.38], [1.27, 3.67, 45.04], [3.86, 2.28, 45.04], [3.0, 3.67, 43.74], [0.42, 2.28, 43.74], [1.27, 3.67, 42.44], [3.86, 2.28, 42.44], [2.14, 2.28, 41.1], [4.72, 3.67, 41.1], [3.01, 3.67, 39.76], [0.43, 2.28, 39.76], [1.28, 3.67, 38.46], [3.86, 2.28, 38.46], [3.01, 3.67, 37.16], [0.42, 2.28, 37.16], [2.15, 2.28, 35.81], [4.72, 3.67, 35.8], [1.28, 3.67, 34.5], [3.84, 2.28, 34.47], [2.99, 3.66, 33.14], [0.42, 2.27, 33.21], [1.27, 3.65, 31.98], [3.88, 2.26, 31.92], [4.98, 3.94, 30.49], [2.22, 5.06, 56.76], [1.3, 0.88, 55.57], [3.85, 5.06, 55.5], [3.01, 0.88, 54.25], [0.4, 5.05, 54.34], [1.25, 0.88, 53.02], [3.87, 5.06, 52.97], [2.14, 5.06, 51.68], [4.73, 0.89, 51.67], [3.01, 0.88, 50.32], [0.43, 5.06, 50.32], [1.28, 0.89, 49.02], [3.86, 5.06, 49.02], [3.01, 0.89, 47.73], [0.42, 5.06, 47.73], [2.14, 5.06, 46.38], [4.72, 0.89, 46.38], [1.27, 0.89, 45.04], [3.86, 5.06, 45.04], [3.0, 0.88, 43.74], [0.42, 5.06, 43.74], [1.27, 0.89, 42.44], [3.86, 5.06, 42.44], [2.14, 5.06, 41.1], [4.72, 0.89, 41.1], [3.01, 0.88, 39.76], [0.43, 5.06, 39.76], [1.28, 0.89, 38.46], [3.86, 5.06, 38.46], [3.01, 0.89, 37.16], [0.42, 5.06, 37.16], [2.15, 5.06, 35.81], [4.72, 0.89, 35.8], [1.28, 0.89, 34.52], [3.85, 5.06, 34.45], [3.0, 0.89, 33.16], [0.43, 5.06, 33.21], [1.28, 0.89, 32.05], [3.88, 5.08, 31.9], [4.27, 0.9, 30.26]], "relaxed_positions_A": [[3.7, 1.94, 7.24], [4.63, 3.8, 7.71], [0.4, 1.13, 7.77], [3.01, 0.51, 8.85], [2.36, 3.05, 8.74], [3.93, 4.29, 9.57], [1.23, 1.48, 9.62], [4.84, 2.61, 10.5], [0.38, 5.33, 10.46], [3.03, 4.74, 11.37], [2.12, 1.96, 11.43], [1.36, 3.85, 12.51], [3.8, 1.07, 12.51], [2.14, 0.16, 13.61], [3.02, 2.94, 13.61], [0.33, 2.33, 14.58], [4.83, 5.12, 14.58], [1.29, 0.66, 15.44], [3.87, 3.44, 15.44], [2.25, 4.54, 16.3], [2.92, 1.76, 16.3], [0.44, 1.15, 17.27], [4.73, 3.93, 17.27], [3.95, 0.25, 18.37], [1.22, 3.03, 18.37], [4.73, 2.13, 19.46], [0.44, 4.91, 19.46], [2.92, 4.3, 20.44], [2.25, 1.52, 20.44], [3.87, 2.62, 21.3], [1.29, 5.4, 21.3], [4.83, 0.94, 22.16], [0.33, 3.72, 22.16], [3.02, 3.11, 23.13], [2.14, 0.33, 23.13], [1.36, 2.21, 24.23], [3.8, 4.99, 24.23], [2.1, 4.07, 25.25], [2.95, 1.24, 25.47], [0.42, 1.19, 26.4], [4.61, 3.91, 26.46], [1.33, 4.83, 27.13], [3.93, 2.08, 27.14], [2.29, 2.99, 28.02], [3.2, 0.55, 28.53], [0.59, 5.42, 29.49], [4.92, 2.49, 29.19], [1.73, 1.7, 29.7], [2.22, 2.28, 56.73], [1.3, 3.67, 55.55], [3.84, 2.28, 55.48], [3.01, 3.67, 54.23], [0.4, 2.28, 54.31], [1.25, 3.67, 52.99], [3.87, 2.28, 52.95], [2.13, 2.28, 51.65], [4.73, 3.67, 51.64], [3.01, 3.67, 50.3], [0.42, 2.28, 50.3], [1.28, 3.67, 49.0], [3.86, 2.28, 49.0], [3.0, 3.67, 47.7], [0.42, 2.28, 47.7], [2.14, 2.28, 46.36], [4.72, 3.67, 46.36], [1.27, 3.67, 45.01], [3.85, 2.28, 45.01], [3.0, 3.67, 43.71], [0.42, 2.28, 43.71], [1.27, 3.67, 42.42], [3.85, 2.28, 42.42], [2.14, 2.28, 41.07], [4.72, 3.67, 41.07], [3.01, 3.67, 39.73], [0.42, 2.28, 39.73], [1.28, 3.67, 38.43], [3.86, 2.28, 38.43], [3.0, 3.67, 37.13], [0.42, 2.28, 37.13], [2.15, 2.28, 35.77], [4.72, 3.67, 35.76], [1.28, 3.67, 34.46], [3.84, 2.29, 34.44], [2.99, 3.67, 33.11], [0.42, 2.28, 33.17], [1.25, 3.65, 31.96], [3.87, 2.28, 31.9], [4.95, 3.91, 30.49], [2.22, 5.06, 56.73], [1.3, 0.89, 55.55], [3.84, 5.06, 55.48], [3.01, 0.89, 54.23], [0.4, 5.06, 54.31], [1.25, 0.89, 52.99], [3.87, 5.06, 52.95], [2.13, 5.06, 51.65], [4.73, 0.89, 51.64], [3.01, 0.89, 50.3], [0.42, 5.06, 50.3], [1.28, 0.89, 49.0], [3.86, 5.06, 49.0], [3.0, 0.89, 47.7], [0.42, 5.06, 47.7], [2.14, 5.06, 46.36], [4.72, 0.89, 46.36], [1.27, 0.89, 45.01], [3.85, 5.06, 45.01], [3.0, 0.89, 43.71], [0.42, 5.06, 43.71], [1.27, 0.89, 42.42], [3.85, 5.06, 42.42], [2.14, 5.06, 41.07], [4.72, 0.89, 41.07], [3.01, 0.89, 39.73], [0.42, 5.06, 39.73], [1.28, 0.89, 38.43], [3.86, 5.06, 38.43], [3.0, 0.89, 37.13], [0.42, 5.06, 37.13], [2.15, 5.06, 35.77], [4.72, 0.89, 35.77], [1.28, 0.89, 34.48], [3.85, 5.06, 34.42], [3.0, 0.89, 33.14], [0.43, 5.06, 33.16], [1.26, 0.9, 32.02], [3.87, 5.07, 31.87], [4.28, 0.88, 30.27]], "largest_force_eV_per_A": 0.027}, "notes_on_the_results": {"warnings": ["BiO₂'s bare levels, and so the dipole, are those of its partly filled plane, and may be far from a real surface's. So may the line-up, where the crystals hardly bond.", "Alone, the slab of MgMoN₂ has states deep in its gap, as a face that isn't fully reconstructed does. Its bare levels, the dipole and the work may therefore be far from a real surface's, and so may the line-up where the crystals hardly bond.", "The joined cell has next to no gap in r²SCAN, so the offsets depend on how the states there are filled.", "Alone, the slab of MgMoN₂ has rearranged, moving an atom of Mg by 1.9 Å. Its bare levels are that slab's, and the work is measured against it."]}, "run_times": ["structure search with the learned potential PET-MAD and D3 (128 atoms): 450 s on 16 vCPUs (AMD EPYC).", "r²SCAN+rVV10 potentials and edges of a bulk crystal in our DFT code, 2 runs (8 to 12 atoms): 4 to 20 s each on 16 vCPUs (AMD EPYC).", "HSE06 band edges of a bulk crystal in our DFT code, 2 runs (8 to 12 atoms): 5 to 13 s each on 16 vCPUs (AMD EPYC).", "r²SCAN+rVV10 relaxation of a slab in our DFT code, 3 runs (48 to 128 atoms): 41 to 478 s each on 16 vCPUs (AMD EPYC).", "r²SCAN+rVV10 single point of a slab in our DFT code, 3 runs (48 to 128 atoms): 23 to 178 s each on 16 vCPUs (Intel Xeon)."]}